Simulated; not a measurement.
{"title": "Diffusion of Fe through Ta₂AlC, as an interstitial", "series": ["Fe in conducting carbides, between the sites", "Guests in Ta₂AlC, between the sites"], "method": "Plane-wave PAW DFT in our DFT code, in a neutral periodic cell of the ideal crystal, of fixed size, at 0 K, with no zero-point energy or spin–orbit coupling. The learned potential PET-OMat-S 1.0 proposed starting structures, and gives none of the values. r²SCAN relaxed them with quicker settings: a 2×2×2 k-mesh, a smearing of 0.2 eV, coarser grids, larger cores for a host's late metals, and plane waves that fade out around 390 eV. r²SCAN's energies are single points at those structures, on a 6×6×5 mesh (interpolated from a coarser one) with that cutoff at 510 eV and a search for lower electronic and magnetic states, and are extrapolated from a smearing of 0.1 eV to none. PBEsol, RPBE and optB86b-vdW gave single points on the coarse mesh, with spin only where r²SCAN has moments and with those structures stretched to each one's own lattice, and take r²SCAN's correction for the mesh. Tantalum has 13 valence electrons.", "search": "The potential found 19 forms and tried 81 paths between them. r²SCAN then made 17 relaxations, screened the saddles that could matter by single points, and made 12 climbing-image elastic bands, from bent starts. No saddle's vibrations were calculated. The search lets the guest push out a host atom that stays near, but adds no other defect to the ideal crystal. This is diffusion through the perfect lattice, while in a real film grain boundaries are often much faster.", "definitions": "The migration barrier is the highest saddle of the lowest path found on which the guest can travel without end, over the defect's lowest form. The highest saddle over the guest's own element is the solution energy plus the barrier. The guest comes from body-centred cubic Fe, whose atoms' moments, in μB, are 2.6 in r²SCAN, 2.1 in PBEsol, 2.2 in RPBE and 2.1 in optB86b-vdW. The host's formation energy takes its carbon from diamond. A relaxation volume is by how much the defect would swell the crystal at a fixed shape (which the bulk modulus also assumes), and directions are on the conventional cell's three axes.", "known_errors": "Interstitials' barriers in compounds haven't been checked against measurements. In tests, a final mesh 1.6 times as dense moved 9 barriers by 0.01 eV on average (0.4% of their size, and 0.03 eV at most), and 21 vacancies' formation energies by 0.03 eV on average (1.4% of their size, and 0.13 eV at most). Cells of twice the size moved 14 barriers by 0.09 eV on average (3.0% of their size, and 0.39 eV at most), and 12 vacancies' formation energies by 0.07 eV on average (2.3% of their size, and 0.29 eV at most). VASP in our DFT code's place moved 7 barriers by 0.01 eV on average (0.3% of their size, and 0.02 eV at most), and 4 vacancies' formation energies by 0.01 eV on average (0.3% of their size, and 0.02 eV at most). The search can miss a lower path or form. Of 53 routes that a test searched again, twice as hard and with other potentials, 4 ended with a saddle or a resting form over 0.1 eV lower, and 2 with one that much higher, by up to 23% of the barrier. ", "host": {"name": "Ta₂AlC", "structure": "layered MAX phase", "space_group": "P6_3/mmc (194)", "r²SCAN lattice constants, Å": [3.076, 3.076, 13.93], "r²SCAN bulk modulus, GPa": 205, "supercell": "128 sites, at least 12.3 Å from their images", "formation energy, eV per atom": {"r²SCAN": -0.62, "PBEsol": -0.58, "RPBE": -0.56, "optB86b-vdW": -0.57}}, "values": {"migration barrier, eV": {"r²SCAN": 0.45, "PBEsol": 0.43, "RPBE": 0.35, "optB86b-vdW": 0.4}, "solution energy, eV": {"r²SCAN": 1.69, "PBEsol": 1.54, "RPBE": 1.57, "optB86b-vdW": 1.51}, "highest saddle over the guest's own element, eV": {"r²SCAN": 2.14, "PBEsol": 1.97, "RPBE": 1.91, "optB86b-vdW": 1.91}, "directions": "That barrier is for travel within the (0 0 1) plane or any equivalent.", "migration barrier in all three dimensions (an upper bound), eV": {"r²SCAN": 6.27, "PBEsol": 5.67, "RPBE": 5.63, "optB86b-vdW": 5.61}, "agreement": "r²SCAN, PBEsol, RPBE and optB86b-vdW put the migration barrier from 0.35 to 0.45 eV, a spread of 22% of r²SCAN's value."}, "rates": {"about": "Each is log₁₀ of a rate in s⁻¹, as ν exp(−E/kT) with that functional's energy. ν is 3.9 THz, the frequency in a sine-shaped well of the limiting hop's r²SCAN height, length and mass. That leaves out the entropy and the number of equivalent hops, which can add two or more decades, and an error of 0.1 eV is 0.75 decades at 400 °C.", "one interstitial's passages over the highest saddle": {"100 °C": {"r²SCAN": 6.5, "PBEsol": 6.8, "RPBE": 7.9, "optB86b-vdW": 7.2}, "400 °C": {"r²SCAN": 9.2, "PBEsol": 9.4, "RPBE": 10.0, "optB86b-vdW": 9.6}, "800 °C": {"r²SCAN": 10.5, "PBEsol": 10.6, "RPBE": 11.0, "optB86b-vdW": 10.7}}}, "the lowest form, in r²SCAN": {"form": "The guest lies off the sites, 1.1 Å from the nearest. Empty or shared site: Al (1.1 Å from the guest). An atom of Al lies off the sites, 2.24 Å from the guest.", "guest's nearest atoms' distances, Å": {"Al": [2.24, 2.32, 2.48, 2.9], "Ta": [2.6, 2.6, 2.83, 2.83]}, "guest's moment, μB": 1.93, "relaxation volume, Å³": 9.1, "atoms around the guest (x y z from it, Å)": "Al 1.31 -1.81 0.00; Al -1.52 1.75 0.00; Al 1.83 1.68 0.00; Ta -1.32 -0.17 -2.24; Ta -1.32 -0.17 2.24; Ta 1.77 -0.18 -2.20; Ta 1.77 -0.18 2.20; Al -2.69 -1.06 0.00; Ta 0.21 2.46 -2.20; Ta 0.21 2.46 2.20"}, "the highest saddle, in r²SCAN": {"on a hop in which": "the guest moves 1.64 Å", "guest's nearest atoms' distances, Å": {"Al": [2.25, 2.46, 2.48], "Ta": [2.49, 2.49]}, "guest's moment, μB": 2.02, "relaxation volume, Å³": 9.9, "atoms around the guest (x y z from it, Å)": "Al 1.96 -1.11 0.00; Al -2.45 -0.29 0.00; Al -0.92 2.30 0.00; Ta -0.91 0.56 -2.25; Ta -0.91 0.56 2.25; Al -0.89 -2.97 0.00; Ta 0.68 -2.14 -2.20; Ta 0.68 -2.14 2.20; Ta 2.21 0.53 -2.20; Ta 2.22 0.53 2.20; Al 2.16 2.33 0.00"}, "path": {"about": "Energies here are r²SCAN's with the quicker settings, over form A, which is the lowest with the final ones. These hops can be repeated without end, and each round advances the guest by 3.08 Å along [1 1 0] on average.", "forms": {"A": {"energy, eV": 0.0, "form": "The guest lies off the sites, 1.1 Å from the nearest. Empty or shared site: Al (1.1 Å from the guest). An atom of Al lies off the sites, 2.24 Å from the guest."}, "B": {"energy, eV": 0.07, "form": "The guest lies off the sites, 1.77 Å from the nearest."}}, "hops": [{"from": "A", "to": "B", "in which": "an atom of Al moves 1.12 Å", "top, eV": 0.2}, {"from": "B", "to": "A", "in which": "an atom of Al moves 1.12 Å", "top, eV": 0.2}, {"from": "A", "to": "A", "in which": "the guest moves 1.64 Å", "top, eV": 0.48}]}, "run_times": ["r²SCAN relaxation of the perfect supercell, in our DFT code (128 atoms): 80 s on 16 vCPUs (AMD EPYC).", "r²SCAN single points at the full cutoff, on the fine mesh with a search for lower electronic states, and on the coarse mesh, in our DFT code (128 atoms): 576 s on 32 vCPUs (AMD EPYC).", "single points in PBEsol, RPBE, optB86b-vdW, in our DFT code (128 atoms): 122 s on 8 vCPUs (AMD EPYC).", "relaxations of a reference crystal or molecule in each functional, in our DFT code, 10 runs (1 to 8 atoms): 5 to 56 s each on 8 vCPUs (AMD EPYC, Intel Xeon).", "a search for forms and paths with the learned potential PET-OMat-S 1.0, which only proposes structures (129 atoms): 1,297 s on 8 vCPUs (AMD EPYC).", "a stretch of the search for the lowest path, which is many r²SCAN relaxations and elastic bands, in our DFT code (129 atoms): 1,411 s on one H100.", "r²SCAN single points at the full cutoff, on the fine mesh with a search for lower electronic states, and on the coarse mesh, in our DFT code, 6 runs (129 atoms): 34 to 47 s each on one H100.", "single points in PBEsol, RPBE, optB86b-vdW, in our DFT code (129 atoms): 117 s on one H100."]}